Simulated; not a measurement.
{"solid": "RuP3", "about": "A crystal that was tested as a rival to conductors in their atomic layer deposition. It may be unstable, or no solid at these temperatures. It was relaxed from a database's structure, with no shaking. No other forms were searched, so this needn't be the lowest or the usual one.", "method": "Plane-wave PAW DFT, with no Hubbard U or spin–orbit coupling. rev-vdW-DF2 made the structures, and the other functionals are single points on those. Each energy had a search for lower electronic states, and is extrapolated to no smearing. optB88-vdW is close kin to rev-vdW-DF2, so their agreement shows little, and RPBE has no dispersion, which leaves layered and molecular crystals strained or unbound. Every functional's thermal terms come from rev-vdW-DF2's harmonic phonons (by phonopy), at a fixed volume, with no electronic, magnetic or configurational entropy. Melting, sublimation and other changes of phase are ignored.", "lab_check": "This sort of solid hasn't been checked against measurements here.", "formation_in_eV_an_atom": {"from": "solid Ru and black phosphorus", "static_energy": {"rev-vdW-DF2": -0.542, "r²SCAN+rVV10": -0.615, "optB88-vdW": -0.517, "RPBE": -0.53}, "agreement_on_that": "The methods agree on the sign, and range over 0.10 eV an atom, or 18% of their mean.", "enthalpy_at_298_K": {"rev-vdW-DF2": -0.538, "r²SCAN+rVV10": -0.611, "optB88-vdW": -0.512, "RPBE": -0.525}, "free_energy_at_200_°C": {"rev-vdW-DF2": -0.51, "r²SCAN+rVV10": -0.583, "optB88-vdW": -0.485, "RPBE": -0.498}, "free_energy_at_300_°C": {"rev-vdW-DF2": -0.504, "r²SCAN+rVV10": -0.577, "optB88-vdW": -0.478, "RPBE": -0.491}, "free_energy_at_400_°C": {"rev-vdW-DF2": -0.498, "r²SCAN+rVV10": -0.57, "optB88-vdW": -0.472, "RPBE": -0.485}}, "in_rev-vdW-DF2": {"space_group": "P-1 (2)", "volume_in_Å³_an_atom": 15.4, "shortest_distances_in_Å": {"P–P": 2.2, "P–Ru": 2.299, "Ru–Ru": 2.814}, "structure": {"cell": {"a_Å": 5.907, "b_Å": 5.966, "c_Å": 8.138, "alpha": 68.688, "beta": 70.253, "gamma": 72.683}, "fractional_positions": "P 0.8293 0.0837 0.3188; P 0.1707 0.9163 0.6812; P 0.1935 0.5293 0.4477; P 0.8065 0.4707 0.5523; P 0.3411 0.2174 0.6572; P 0.6589 0.7826 0.3428; P 0.6783 0.6634 0.7657; P 0.3217 0.3366 0.2343; P 0.6828 0.0537 0.9406; P 0.3172 0.9463 0.0594; P 0.1522 0.3173 0.9143; P 0.8478 0.6827 0.0857; Ru 0.2772 0.6334 0.9562; Ru 0.7228 0.3666 0.0438; Ru 0.2270 0.9309 0.3720; Ru 0.7730 0.0691 0.6280"}, "phonons": {"atoms_in_the_supercell": 48, "highest_in_cm⁻¹_with_no_LO–TO_splitting": 512, "zero_point_energy_in_eV_an_atom": 0.058, "entropy_at_298_K_in_J/K_a_mole_of_formula_units": 76.2}}, "Kohn–Sham_gap_in_eV_on_the_k-mesh,_which_can_miss_the_band_edges_or_a_crossing": {"rev-vdW-DF2": 1.02, "r²SCAN+rVV10": 1.21, "optB88-vdW": 1.04, "RPBE": 1.02}, "run_times": ["rev-vdW-DF2 relaxation of a crystal (16 atoms): 27 s on 16 vCPUs (AMD EPYC).", "rev-vdW-DF2 single point, with a search for lower electronic states (16 atoms): 33 s on 16 vCPUs (AMD EPYC).", "r²SCAN+rVV10 single point, with a search for lower electronic states (16 atoms): 52 s on 16 vCPUs (AMD EPYC).", "optB88-vdW single point, with a search for lower electronic states (16 atoms): 28 s on 16 vCPUs (AMD EPYC).", "RPBE single point, with a search for lower electronic states (16 atoms): 25 s on 16 vCPUs (AMD EPYC).", "rev-vdW-DF2 forces for phonopy's finite displacements, in the DFT code (48 atoms): 338 s on 16 vCPUs (AMD EPYC)."]}